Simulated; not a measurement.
{"formula": "Ba2LaBiO6", "space_group": "R-3", "property": "effective masses", "method": {"name": "r²SCAN without spin–orbit coupling or phonons, as the bare bands' conductivity masses, averaged over each edge's carriers at 300 K", "program": "The DFT code and BoltzTraP2 26.3.1", "known_error": "We have no test on bands as narrow as its holes', whose masses depend strongly on the functional, and whose real carriers often hop as small polarons, while in our tests the electrons' masses of 12 semiconductors were 8% off HSE06's."}, "notes": ["A carrier's mass is the harmonic mean over directions.", "The distance to the next band is the least at one k-point, among the states within 0.1 eV of the edge.", "Spin–orbit coupling on its heavy atoms can change the masses markedly.", "Coordinates of k are in the reciprocal axes of the conventional cell.", "The remaining notes are on the crystal's structure and ground state.", "The gap in r²SCAN is typically 20 to 30% too narrow, by our tests."], "structure": {"cell": {"a": 6.264, "c": 15.058}, "sites": [["Ba", "6c", 0, 0, 0.2532], ["La", "3a", 0, 0, 0], ["Bi", "3b", 0, 0, 0.5], ["O", "18f", 0.0236, 0.4466, 0.2471]], "relaxed_in": "r²SCAN", "starting_structure": "a guess, made by putting other elements into another crystal's structure, and relaxing or resizing it with learned potentials"}, "values": {"electron_mass_mₑ": 0.57, "electron_masses_by_direction_mₑ": {"in the ab plane": 0.56, "along c": 0.58}, "electron_density_of_states_mass_mₑ": 1.1, "effective_density_of_conduction_states_at_300_K_per_cm3": 3.1e+19, "conduction_bottom_at": "zone-boundary point k = (0, 0.5, 1)", "distance_to_the_next_conduction_band_eV": 3.25, "hole_mass_mₑ": 3.7, "hole_masses_by_direction_mₑ": {"in the ab plane": 3.6, "along c": 3.9}, "hole_density_of_states_mass_mₑ": 15, "effective_density_of_valence_states_at_300_K_per_cm3": 1.5e+21, "valence_top_at": "zone-boundary point k = (0, 0, 1.5)", "distance_to_the_next_valence_band_eV": 0.0}, "ground_state": {"method": "r²SCAN", "program": "dft", "energy_above_hull_meV_per_atom": 0, "magnetic_order": "none"}, "notes_on_the_results": {"notes": ["Two bands meet at the valence top."]}, "run_times": {"this_property": ["r²SCAN single point with band energies, 2 runs (10 atoms, 4×4×4 k-mesh): 13 s (bands at 60 k-points) and 18 s (bands at 81 k-points) on 4 vCPUs (AMD EPYC).", "r²SCAN single point with band energies, 4 runs (10 atoms, 4×4×4 k-mesh): from 8 s to 12 s (both of those: bands at 320 k-points) on 16 vCPUs (AMD EPYC), summing to 41 s.", "BoltzTraP2, band interpolation and Boltzmann transport (10 atoms, 7 bands, 653 irreducible k-points): 29 s on 4 vCPUs (Intel Xeon).", "Together these used 15 vCPU-minutes."]}}